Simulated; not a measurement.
{"formula": "BaRh4S8", "space_group": "C2/m", "property": "Bader charges", "method": {"name": "r²SCAN, with Bader's analysis of the density", "program": "our DFT code", "known_error": "In our tests on over 100 crystals, our DFT code's and VASP's mean charges of an element differed by 0.01 e in the median, and by about 0.3 e at most, in perchlorates, where our DFT code's match a calculation with all the electrons."}, "notes": ["Sites are numbered by element in the order of the structure's list, and are given only where an element's atoms differ by 0.05 e or more.", "A Bader charge is not an oxidation state: in a salt it's usually smaller, and in an alloy it also counts how the atoms share the space.", "Our own script averages the atoms' charges, and gives any maximum of the density on a bond between two like atoms of a non-metal or metalloid to those atoms."], "structure": {"cell": {"a": 15.266, "b": 3.617, "c": 10.993, "beta": 128.45}, "sites": [["Ba", "2a", 0, 0, 0], ["Rh", "4i", 0.1315, 0, 0.4636], ["Rh", "4i", 0.3361, 0, 0.1803], ["S", "4i", 0.0475, 0, 0.7627], ["S", "4i", 0.2963, 0, 0.9303], ["S", "4i", 0.3343, 0, 0.6518], ["S", "4i", 0.3998, 0, 0.4323]], "relaxed_in": "r²SCAN", "starting_structure": "a guess, made by putting other elements into another crystal's structure, and relaxing or resizing it with learned potentials"}, "values": {"mean_charges_e": {"Ba": 1.48, "Rh": 0.61, "S": -0.49}, "charges_of_unlike_sites_e": {"S1": -0.48, "S2": -0.65, "S3": -0.61, "S4": -0.23}, "mean_basin_volumes_Å3": {"Ba": 25.1, "Rh": 14.1, "S": 19.5}}, "ground_state": {"method": "r²SCAN", "program": "our DFT code", "energy_above_hull_meV_per_atom": 0, "magnetic_order": "none"}, "notes_on_the_results": {"notes": ["The remaining notes are on the crystal's structure and ground state.", "At its size, the gap in r²SCAN is typically 20 to 40% too narrow, by our tests, and can be under half the real one."]}, "run_times": {"this_property": ["Our DFT code, r²SCAN single point with Bader charges (13 atoms, 180 k-points): 21 s on 4 vCPUs (AMD EPYC)."]}}